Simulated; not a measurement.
{"subject": "Diffusion of Ru along the coincidence interface of Cu(111) with Ti-terminated TiN(111)", "series": ["Solutes and the host's own atoms diffusing along the coincidence interface of Cu(111) with Ti-terminated TiN(111), in which the moving element changes", "Diffusion of Ru along interfaces of Cu (fcc), in which the liner or cap changes"], "method": "Plane-wave PAW r²SCAN, at a cutoff of 510 eV, with no spin–orbit coupling, zero-point energy, tunnelling or entropy. The periodic cell has 147 sites and one defect, 8.8 Å from its images. Its size is fixed, as are the atoms at its second interface, 14.7 Å away through the Cu and 9.6 Å on the other side. The perfect crystal's cell has 108 sites, and meshes that are about as dense. A learned potential proposed the defect's forms and the hops between them, some of several atoms at once, from 4.5 Å into the Cu, where heights are negative, to 1.0 Å beyond the interface. The guest wasn't tried on the sites of the TiN or inside that, where it may lie lower. An optimiser of ours then relaxed on r²SCAN's forces the forms that might be lowest, and the forms and saddles of the lowest routes, aiming at 0.03 eV/Å, on 6 k-points and with a Gaussian smearing of 0.25 eV. It passed by those of the host's hops that the potential, corrected by the case's DFT results, put about 0.3 eV or more under their route's top. Hops in which atoms pass from site to site in a ring round the cell were left out. Each relaxed hop was traced from end to end, in steps that move no atom by more than about 1 Å, so a short one may have no points but its ends and its top. No frequencies were calculated. Each energy is a single point on 35 k-points, with a search for lower electronic states, extrapolated from a smearing of 0.15 eV. There the program solves a few k-points and interpolates to the rest, and the search's trials take a coarser mesh. The other methods are such single points on r²SCAN's deciding structures, on 35 k-points, scaled to their own volume of Cu: PBEsol (480 eV, lengths × 0.9964) and RPBE (480 eV, lengths × 1.0269). Lengths, charges and moments are r²SCAN's. A route is a chain of hops that carries Ru on without end, at least partly along the named direction, and its migration barrier is its highest point over that defect's lowest form. A guest and its vacancy or extra atom travel together, within about half the cell's width, so routes on which they part are left out. Each activation energy counts from the lowest state in its own cell, so where the interface binds the mover it can have a higher one than the crystal and still carry more. An activation energy adds the cost of forming that defect from the lowest state of Ru in the same cell, with the host's atoms taken from or given to the perfect crystal.", "known_errors": "In random cases without a gap, a second search, twice as hard and on another potential, changed the easiest direction's value by 0.03 eV on average (2% of the mean value), and by over 0.1 eV in 4 of 32, and the other direction's by 0.02 eV on average (1% of the mean value), and by over 0.1 eV in 3 of 32. In tests, mostly of metals' grain boundaries, a new search in a cell of about twice the area changed the easiest direction's value by 0.15 eV on average (8% of the mean value), and by over 0.1 eV in 7 of 12, and the other direction's by 0.13 eV on average (6% of the mean value), and by over 0.1 eV in 3 of 11. One ordered boundary or interface at 0 K isn't a real one, which is more disordered and has many routes.", "lab_check": "This sort missed its lab check, of activation energies along wires' interfaces. Differences between liners or caps were off by 0.39 eV, or 128% of their measured size. Real liners and caps are often amorphous, and ours are crystals.", "clean_interface": {"method": "r²SCAN", "surface_cells_of_wire_and_partner": [4, 3], "angle_between_their_shortest_lattice_vectors_deg": 30.0, "wire_strain_percent": 0, "partner_principal_strains_percent": [-2.4, -2.4], "wire_thickness_A": 14.7, "partner_thickness_A": 9.6, "wire_atoms_in_a_full_layer": 12, "wire_atoms_added_at_the_interface": 0, "wires_outer_layers": [{"atoms": 12, "spacing_from_the_partners_first_layer_A": 2.27}], "pairs_across_the_interface": {"Cu-N": {"shortest_A": 3.52}, "Cu-Ti": {"shortest_A": 2.5, "within_3.5_A": {"pairs_per_nm2": 54.2, "mean_A": 2.87}}}, "work_of_separation_J_m2": 3.65, "work_of_parting_one_layer_within_the_wire_J_m2": 3.0, "found_by": "learned potentials' searches over translations and the number of the wire's atoms, with the lowest forms relaxed in r²SCAN. The orientation and termination were chosen, and the interface was kept sharp."}, "doubts": ["Some of these results are doubtful; see the notes after them."], "in_the_perfect_crystal": [{"defect": "Ru on a site", "searched": {"PET-MAD": {"starts": 5, "forms": 1}, "r²SCAN": {"forms": 1}}, "forms": [{"form": "A", "Ru": {"neighbours_A": {"Cu": [2.55, 2.55, 2.55, 2.55, 2.55, 2.56, 2.56, 2.56, 2.56, 2.56, 2.56, 2.56]}, "next_atom_beyond_those_A": 3.58, "Voronoi_volume_A3": 11.8, "from_the_nearest_Cu_site_A": 0.0, "Bader_charge_e": -0.25, "moment_muB": -0.0}, "over_the_lowest_form_eV": {"r²SCAN": 0.0}}], "lowest_form_over_the_lowest_state_of_Ru_here_eV": {"r²SCAN": 0.0, "PBEsol": 0.0, "RPBE": 0.0}}, {"defect": "Ru in place of Cu, with one Cu vacancy", "searched": {"PET-MAD": {"starts": 20, "forms": 6, "paths": 9}, "r²SCAN": {"forms": 6, "paths": 1}}, "forms": [{"form": "A", "Ru": {"neighbours_A": {"Cu": [2.54, 2.55, 2.55, 2.55, 2.55, 2.55, 2.56, 2.56, 2.56, 2.56, 2.56, 2.56]}, "next_atom_beyond_those_A": 3.56, "Voronoi_volume_A3": 11.8, "from_the_nearest_Cu_site_A": 0.02, "Bader_charge_e": -0.25, "moment_muB": -0.0}, "emptiest_Cu_site_before_it_was_emptied": {"neighbours_A": {"Cu": [2.53, 2.53, 2.53, 2.53, 2.53, 2.53, 2.53, 2.53, 2.53, 2.53, 2.53, 2.53]}, "next_atom_beyond_those_A": 3.58, "Voronoi_volume_A3": 11.4}, "nearest_atom_to_that_site_now_A": 2.48, "Ru_to_that_A": 4.36, "over_the_lowest_form_eV": {"r²SCAN": 0.0}}, {"form": "B", "Ru": {"neighbours_A": {"Cu": [2.55, 2.55, 2.55, 2.56, 2.56, 2.56, 2.56, 2.56, 2.56, 2.56, 2.56, 2.56]}, "next_atom_beyond_those_A": 3.57, "Voronoi_volume_A3": 11.8, "from_the_nearest_Cu_site_A": 0.01, "Bader_charge_e": -0.26, "moment_muB": -0.0}, "emptiest_Cu_site_before_it_was_emptied": {"neighbours_A": {"Cu": [2.53, 2.53, 2.53, 2.53, 2.53, 2.53, 2.53, 2.53, 2.53, 2.53, 2.53, 2.53]}, "next_atom_beyond_those_A": 3.58, "Voronoi_volume_A3": 11.4}, "nearest_atom_to_that_site_now_A": 2.49, "Ru_to_that_A": 5.65, "over_the_lowest_form_eV": {"r²SCAN": 0.05}}, {"form": "C", "Ru": {"neighbours_A": {"Cu": [2.55, 2.55, 2.55, 2.55, 2.56, 2.56, 2.56, 2.56, 2.56, 2.56, 2.56, 2.58]}, "next_atom_beyond_those_A": 3.57, "Voronoi_volume_A3": 11.8, "from_the_nearest_Cu_site_A": 0.01, "Bader_charge_e": -0.25, "moment_muB": 0.0}, "emptiest_Cu_site_before_it_was_emptied": {"neighbours_A": {"Cu": [2.53, 2.53, 2.53, 2.53, 2.53, 2.53, 2.53, 2.53, 2.53, 2.53, 2.53, 2.53]}, "next_atom_beyond_those_A": 3.58, "Voronoi_volume_A3": 11.4}, "nearest_atom_to_that_site_now_A": 2.46, "Ru_to_that_A": 5.04, "over_the_lowest_form_eV": {"r²SCAN": 0.09}}, {"form": "D", "Ru": {"neighbours_A": {"Cu": [2.52, 2.52, 2.52, 2.52, 2.55, 2.55, 2.57, 2.57, 2.58, 2.58, 2.58]}, "next_atom_beyond_those_A": 3.49, "Voronoi_volume_A3": 12.7, "from_the_nearest_Cu_site_A": 0.06, "Bader_charge_e": -0.23, "moment_muB": -0.0}, "emptiest_Cu_site_before_it_was_emptied": {"neighbours_A": {"Cu": [2.53, 2.53, 2.53, 2.53, 2.53, 2.53, 2.53, 2.53, 2.53, 2.53, 2.53, 2.53]}, "next_atom_beyond_those_A": 3.58, "Voronoi_volume_A3": 11.4}, "nearest_atom_to_that_site_now_A": 2.46, "Ru_to_that_A": 2.46, "over_the_lowest_form_eV": {"r²SCAN": 0.13}}], "lowest_form_over_the_lowest_state_of_Ru_here_eV": {"r²SCAN": 1.13, "PBEsol": 1.23, "RPBE": 0.98}, "main_hops": [{"hop": 1, "between_forms": ["D", "D"], "atoms_that_move_A": [["Ru", 2.4]], "Ru_at_the_top": {"neighbours_A": {"Cu": [2.41, 2.41, 2.41, 2.41, 2.73, 2.73, 2.73, 2.73]}, "next_atom_beyond_those_A": 3.28, "Voronoi_volume_A3": 14.8, "Bader_charge_e": -0.04, "moment_muB": 1.37}, "top_over_its_two_ends_eV": {"r²SCAN": [1.14, 1.14]}, "top_over_the_lowest_form_eV": {"r²SCAN": 1.26}}], "lowest_route_in_any_direction": {"hops_in_a_repeat": 5, "repeat_A": 2.53, "highest_hop": 1, "migration_barrier_eV": {"r²SCAN": 1.26, "PBEsol": 1.33, "RPBE": 1.22}}}, {"defect": "Ru as an interstitial, or on a site beside an interstitial Cu atom", "not_calculated": "The learned potential put this defect's forms, and any routes that it found, over 1 eV above another's."}], "at_the_interface": [{"defect": "Ru on a site", "searched": {"PET-MAD": {"starts": 20, "forms": 6}, "r²SCAN": {"forms": 4}}, "forms": [{"form": "A", "Ru": {"height_A": -0.98, "neighbours_A": {"Ti": [2.3, 2.99, 3.02], "Cu": [2.48, 2.57, 2.59, 2.6, 2.61, 2.63, 2.65, 2.67, 2.71]}, "next_atom_beyond_those_A": 3.4, "Voronoi_volume_A3": 12.8, "from_the_nearest_Cu_site_A": 0.18, "Bader_charge_e": -0.71, "moment_muB": 0.0}, "over_the_lowest_form_eV": {"r²SCAN": 0.0}}], "lowest_form_over_the_lowest_state_of_Ru_here_eV": {"r²SCAN": 0.0, "PBEsol": 0.0, "RPBE": 0.0}}, {"defect": "Ru in place of Cu, with one Cu vacancy", "searched": {"PET-MAD": {"starts": 96, "forms": 71, "paths": 192}, "r²SCAN": {"forms": 16, "paths": 13, "further_tops_looked_at": 16}}, "forms": [{"form": "A", "Ru": {"height_A": -0.95, "neighbours_A": {"Ti": [2.35, 2.76], "Cu": [2.53, 2.59, 2.6, 2.61, 2.61, 2.62, 2.66, 2.72, 2.73]}, "next_atom_beyond_those_A": 3.07, "Voronoi_volume_A3": 13.0, "from_the_nearest_Cu_site_A": 0.37, "Bader_charge_e": -0.77, "moment_muB": 0.0}, "emptiest_Cu_site_before_it_was_emptied": {"height_A": -1.16, "neighbours_A": {"Cu": [2.4, 2.49, 2.53, 2.53, 2.54, 2.54, 2.54, 2.59, 2.66], "Ti": [2.5]}, "next_atom_beyond_those_A": 3.12, "Voronoi_volume_A3": 12.5}, "nearest_atom_to_that_site_now_A": 1.96, "Ru_to_that_A": 3.94, "over_the_lowest_form_eV": {"r²SCAN": 0.0}}, {"form": "B", "Ru": {"height_A": -0.94, "neighbours_A": {"Ti": [2.34, 2.72], "Cu": [2.5, 2.54, 2.6, 2.61, 2.61, 2.65, 2.69, 2.74]}, "next_atom_beyond_those_A": 3.06, "Voronoi_volume_A3": 13.7, "from_the_nearest_Cu_site_A": 0.39, "Bader_charge_e": -0.82, "moment_muB": 0.0}, "emptiest_Cu_site_before_it_was_emptied": {"height_A": -1.16, "neighbours_A": {"Cu": [2.4, 2.49, 2.53, 2.53, 2.54, 2.54, 2.54, 2.59, 2.66], "Ti": [2.5]}, "next_atom_beyond_those_A": 3.12, "Voronoi_volume_A3": 12.5}, "nearest_atom_to_that_site_now_A": 2.08, "Ru_to_that_A": 2.37, "over_the_lowest_form_eV": {"r²SCAN": 0.02}}, {"form": "C", "Ru": {"height_A": -0.92, "neighbours_A": {"Ti": [2.34, 2.72, 3.01], "Cu": [2.5, 2.57, 2.59, 2.61, 2.62, 2.63, 2.68, 2.74]}, "next_atom_beyond_those_A": 3.33, "Voronoi_volume_A3": 13.7, "from_the_nearest_Cu_site_A": 0.38, "Bader_charge_e": -0.83, "moment_muB": 0.0}, "emptiest_Cu_site_before_it_was_emptied": {"height_A": -1.16, "neighbours_A": {"Cu": [2.4, 2.49, 2.53, 2.53, 2.54, 2.54, 2.54, 2.59, 2.66], "Ti": [2.5]}, "next_atom_beyond_those_A": 3.12, "Voronoi_volume_A3": 12.5}, "nearest_atom_to_that_site_now_A": 2.08, "Ru_to_that_A": 2.42, "over_the_lowest_form_eV": {"r²SCAN": 0.03}}, {"form": "D", "Ru": {"height_A": -0.88, "neighbours_A": {"Ti": [2.48, 2.5, 2.81], "Cu": [2.53, 2.55, 2.59, 2.61, 2.66, 2.67, 2.71, 2.74, 2.75]}, "next_atom_beyond_those_A": 3.46, "Voronoi_volume_A3": 12.8, "from_the_nearest_Cu_site_A": 0.37, "Bader_charge_e": -0.89, "moment_muB": 0.0}, "emptiest_Cu_site_before_it_was_emptied": {"height_A": -1.16, "neighbours_A": {"Cu": [2.4, 2.49, 2.53, 2.53, 2.54, 2.54, 2.54, 2.59, 2.66], "Ti": [2.5]}, "next_atom_beyond_those_A": 3.12, "Voronoi_volume_A3": 12.5}, "nearest_atom_to_that_site_now_A": 1.99, "Ru_to_that_A": 4.4, "over_the_lowest_form_eV": {"r²SCAN": 0.09}}, {"form": "E", "Ru": {"height_A": -0.93, "neighbours_A": {"Ti": [2.33, 2.61], "Cu": [2.49, 2.54, 2.55, 2.57, 2.72, 2.73, 2.75, 2.96]}, "next_atom_beyond_those_A": 3.21, "Voronoi_volume_A3": 13.6, "from_the_nearest_Cu_site_A": 0.7, "Bader_charge_e": -0.77, "moment_muB": 0.0}, "emptiest_Cu_site_before_it_was_emptied": {"height_A": -1.06, "neighbours_A": {"Cu": [2.4, 2.4, 2.4, 2.6, 2.6, 2.6, 2.66, 2.66, 2.66], "Ti": [2.75, 2.75, 2.75]}, "next_atom_beyond_those_A": 3.63, "Voronoi_volume_A3": 12.3}, "nearest_atom_to_that_site_now_A": 1.25, "Ru_to_that_A": 3.72, "host_atoms_well_off_their_sites": 4, "over_the_lowest_form_eV": {"r²SCAN": 0.45}}], "main_hops": [{"hop": 1, "between_forms": ["one that isn't listed", "one that isn't listed"], "atoms_that_move_A": [["Cu", 2.59]], "Cu_at_the_top": {"height_A": -1.06, "neighbours_A": {"Cu": [2.3, 2.32, 2.37, 2.71, 2.81], "Ti": [2.56, 2.64]}, "next_atom_beyond_those_A": 3.26, "Voronoi_volume_A3": 15.0, "Bader_charge_e": -0.39, "moment_muB": 0.0}, "top_over_the_lowest_form_eV": {"r²SCAN": 0.69}}, {"hop": 2, "between_forms": ["C", "one that isn't listed"], "atoms_that_move_A": [["Ru", 2.75]], "Ru_at_the_top": {"height_A": -0.84, "neighbours_A": {"Ti": [2.43, 2.48, 2.7], "Cu": [2.46, 2.55, 2.58, 2.83, 2.86, 2.97]}, "next_atom_beyond_those_A": 3.2, "Voronoi_volume_A3": 15.2, "Bader_charge_e": -0.85, "moment_muB": 0.0}, "top_over_the_lowest_form_eV": {"r²SCAN": 0.7}}, {"hop": 3, "between_forms": ["B", "one that isn't listed"], "atoms_that_move_A": [["Cu", 1.97]], "Cu_at_the_top": {"height_A": -1.03, "neighbours_A": {"Cu": [2.36, 2.37], "Ru": [2.44]}, "next_atom_beyond_those_A": 2.71, "Voronoi_volume_A3": 15.2, "Bader_charge_e": -0.31, "moment_muB": -0.0}, "top_over_the_lowest_form_eV": {"r²SCAN": 0.7}}, {"hop": 4, "between_forms": ["E", "B"], "atoms_that_move_A": [["Ru", 1.76], ["Cu", 1.41], ["Cu", 1.15], ["Cu", 0.99]], "Ru_at_the_top": {"height_A": -0.84, "neighbours_A": {"Ti": [2.38, 2.47, 2.77], "Cu": [2.51, 2.52, 2.52, 2.94, 2.95]}, "next_atom_beyond_those_A": 3.03, "Voronoi_volume_A3": 15.3, "Bader_charge_e": -0.84, "moment_muB": 0.0}, "top_over_its_two_ends_eV": {"r²SCAN": [0.31, 0.74]}, "top_over_the_lowest_form_eV": {"r²SCAN": 0.76}}], "lowest_route_along_[-101]": {"hops_in_a_repeat": 13, "repeat_A": {"[-101]": 5.06, "[1-21]": 0.0}, "highest_hop": 4, "migration_barrier_eV": {"r²SCAN": 0.76, "PBEsol": 0.84, "RPBE": 0.67}}, "lowest_route_along_[1-21]": {"hops_in_a_repeat": 13, "repeat_A": {"[-101]": 2.53, "[1-21]": 4.38}, "highest_hop": 4, "migration_barrier_eV": {"r²SCAN": 0.76, "PBEsol": 0.84, "RPBE": 0.67}}}, {"defect": "Ru as an interstitial, or on a site beside an interstitial Cu atom", "searched": {"PET-MAD": {"starts": 124, "forms": 30, "paths": 255}, "r²SCAN": {"forms": 1, "further_tops_looked_at": 1}}, "forms": [{"form": "A", "Ru": {"height_A": -0.75, "neighbours_A": {"Ti": [2.28, 2.73, 2.75], "Cu": [2.39, 2.42, 2.55, 2.57, 2.67, 2.71, 2.74]}, "next_atom_beyond_those_A": 2.94, "Voronoi_volume_A3": 12.7, "from_the_nearest_Cu_site_A": 0.44, "moment_muB": 0.0}, "Cu_atom_farthest_off_a_site": {"height_A": -3.92, "neighbours_A": {"Cu": [2.11, 2.22, 2.22, 2.24, 2.26, 2.5, 2.57, 2.58, 2.58, 2.67]}, "next_atom_beyond_those_A": 3.51, "Voronoi_volume_A3": 10.0, "from_the_nearest_Cu_site_A": 1.11}, "Ru_to_that_A": 3.84, "host_atoms_well_off_their_sites": 2, "over_the_lowest_form_eV": {"r²SCAN": 0.0}}], "main_hops": [], "lowest_route_along_[-101]": "None was finished.", "lowest_route_along_[1-21]": "None was finished."}], "result": {"in the perfect crystal": {"carried_in_r²SCAN_by": "Ru in place of Cu, with one Cu vacancy", "activation_energy_eV": {"r²SCAN": 2.39, "PBEsol": 2.56, "RPBE": 2.2}}, "along [-101]": {"carried_in_r²SCAN_by": "Ru in place of Cu, with one Cu vacancy", "activation_energy_eV": {"r²SCAN": 1.71, "PBEsol": 1.88, "RPBE": 1.59}}, "along [1-21]": {"carried_in_r²SCAN_by": "Ru in place of Cu, with one Cu vacancy", "activation_energy_eV": {"r²SCAN": 1.71, "PBEsol": 1.88, "RPBE": 1.59}}, "segregation_energy_eV_negative_if_bound": {"r²SCAN": -1.01, "PBEsol": -0.92, "RPBE": -0.9}, "easiest_top_over_the_lowest_state_in_the_perfect_crystal_eV": {"r²SCAN": 0.7, "PBEsol": 0.97, "RPBE": 0.69}, "easiest_direction_less_the_perfect_crystal_eV": {"r²SCAN": -0.68, "PBEsol": -0.68, "RPBE": -0.61}, "agreement": "The methods agree on the sign. In r²SCAN, PBEsol and RPBE the activation energy is lower along the interface. They span 0.07 eV, or 10% of the largest.", "with_the_segregation_energy_counted": {"about": "That difference plus the segregation energy is the change in the activation energy of the flux of Ru, while it's dilute and in equilibrium with the perfect crystal. A strongly bound one soon fills its sites, and then gains less.", "easiest_direction_less_the_perfect_crystal_eV": {"r²SCAN": -1.69, "PBEsol": -1.6, "RPBE": -1.52}, "agreement": "The methods agree on the sign. In r²SCAN, PBEsol and RPBE that flux has a lower activation energy along the interface. They span 0.17 eV, or 10% of the largest."}, "log10_rates": {"about": "The common logarithm of (kT/h) exp(−E/kT), per second, with that activation energy as E. The prefactor is assumed, and entropies and correlation are left out, so it may be off by a few powers of ten.", "at_100_C": {"easiest direction": {"r²SCAN": -10.2, "PBEsol": -12.5, "RPBE": -8.6, "spread": 3.9}, "perfect crystal": {"r²SCAN": -19.4, "PBEsol": -21.7, "RPBE": -16.8, "spread": 4.9}}, "at_400_C": {"easiest direction": {"r²SCAN": 0.3, "PBEsol": -0.9, "RPBE": 1.2, "spread": 2.1}, "perfect crystal": {"r²SCAN": -4.7, "PBEsol": -6.0, "RPBE": -3.3, "spread": 2.7}}}}, "structures": {"of": "Ru in place of Cu, with one Cu vacancy, at the interface, relaxed in r²SCAN", "cell_A": [[7.5849, 4.3791, 0.0], [-7.5849, 4.3791, 0.0], [0.0, 0.0, 24.2582]], "interface_at_z_A": 12.13, "symbols": "N N N Ti Ti Ti N N N Ti Ti Ti N N N Ti Ti Ti Cu Cu Cu Cu Cu Cu Cu Cu Cu Cu Cu Cu Ti Ti Ti N N N Ti Ti Ti N N N Ti Ti Ti Ti Ti Ti N N N Ti Ti Ti N N N Ti Ti Ti Ti Ti Ti N N N Ti Ti Ti N N N Ti Ti Ti Cu Cu Cu Cu Cu Cu Cu Cu Cu Cu Cu Cu Cu Cu Cu Cu Cu Cu Cu Cu Cu Cu Cu Cu Cu Cu Cu Cu Cu Cu Cu Cu Cu Cu Cu Cu Cu Cu Cu Cu Cu Cu Cu Cu Cu Cu Cu Cu Cu Cu Cu Cu Cu Cu Cu Cu Cu Cu Cu Cu Cu Cu Cu Cu Cu Cu Cu Cu Cu Cu Ru", "lowest_form_A": [[-1.7, 2.94, 19.38], [0.83, 1.48, 19.42], [3.36, 0.02, 19.42], [2.54, 1.51, 20.56], [-2.52, 4.37, 20.56], [-0.04, 2.94, 20.56], [-4.22, 7.32, 19.38], [-1.7, 5.86, 19.42], [0.83, 4.4, 19.42], [0.01, 5.89, 20.56], [-5.05, 8.75, 20.56], [-2.57, 7.32, 20.56], [0.83, 7.32, 19.38], [3.36, 5.86, 19.42], [5.89, 4.4, 19.42], [5.06, 5.89, 20.56], [0.01, 8.75, 20.56], [2.49, 7.32, 20.56], [0.97, 2.94, 22.84], [2.03, 0.63, 22.84], [4.56, 0.86, 22.84], [-1.7, 2.94, 22.77], [-1.56, 7.32, 22.84], [-0.5, 5.01, 22.84], [2.03, 5.24, 22.84], [-4.22, 7.32, 22.77], [3.5, 7.32, 22.84], [4.56, 5.01, 22.84], [7.08, 5.24, 22.84], [0.83, 7.32, 22.77], [2.52, 1.52, 13.25], [-2.55, 4.35, 13.27], [-0.03, 2.91, 13.24], [-0.88, 1.44, 14.4], [1.68, 0.02, 14.4], [1.66, 2.92, 14.47], [3.35, 0.01, 15.63], [-1.7, 2.91, 15.62], [0.83, 1.45, 15.64], [-0.02, 0.01, 16.91], [-0.02, 2.93, 16.91], [2.51, 1.47, 16.91], [1.67, 2.93, 18.18], [-0.85, 1.47, 18.18], [1.68, 0.02, 18.18], [0.02, 5.85, 13.25], [-5.1, 8.72, 13.27], [-2.56, 7.28, 13.28], [-3.38, 5.83, 14.43], [-0.86, 4.39, 14.41], [-0.86, 7.3, 14.41], [0.82, 4.39, 15.65], [-4.21, 7.3, 15.66], [-1.7, 5.84, 15.64], [-2.54, 4.38, 16.91], [-2.54, 7.31, 16.92], [-0.01, 5.85, 16.91], [-0.86, 7.31, 18.18], [-3.38, 5.85, 18.18], [-0.85, 4.4, 18.18], [5.03, 5.83, 13.11], [-0.01, 8.74, 13.26], [2.5, 7.3, 13.27], [1.67, 5.84, 14.43], [4.2, 4.38, 14.39], [4.2, 7.28, 14.4], [5.88, 4.38, 15.62], [0.83, 7.31, 15.64], [3.36, 5.84, 15.62], [2.52, 4.39, 16.91], [2.52, 7.3, 16.91], [5.04, 5.85, 16.9], [4.2, 7.31, 18.18], [1.68, 5.85, 18.18], [4.21, 4.4, 18.18], [2.14, 2.24, 0.66], [3.38, 0.08, 0.67], [0.82, 0.07, 0.67], [-0.4, 2.29, 0.66], [3.41, 1.58, 2.73], [2.13, 3.77, 2.73], [-0.4, 3.77, 2.73], [0.87, 1.58, 2.72], [-0.37, 0.9, 4.8], [-1.64, 3.09, 4.8], [0.89, 3.08, 4.8], [2.16, 0.9, 4.79], [0.92, 0.21, 6.86], [-0.36, 2.4, 6.86], [2.16, 2.41, 6.87], [3.44, 0.22, 6.87], [-0.34, 3.88, 8.92], [0.91, 1.71, 8.92], [3.43, 1.74, 8.94], [2.22, 3.93, 8.95], [2.12, 0.87, 10.91], [-0.4, 1.09, 11.02], [-1.6, 3.2, 11.06], [-0.39, 6.62, 0.66], [0.85, 4.45, 0.67], [-1.7, 4.45, 0.67], [-2.93, 6.67, 0.66], [0.88, 5.96, 2.73], [-0.4, 8.15, 2.74], [-2.92, 8.15, 2.74], [-1.66, 5.96, 2.73], [-2.9, 5.28, 4.8], [-4.17, 7.47, 4.8], [-1.64, 7.47, 4.81], [-0.37, 5.28, 4.79], [-1.62, 4.6, 6.86], [-2.89, 6.79, 6.86], [-0.35, 6.78, 6.87], [0.91, 4.58, 6.87], [-2.85, 8.31, 8.98], [-1.64, 6.14, 8.9], [0.92, 6.08, 8.94], [-0.32, 8.29, 8.94], [-1.51, 7.66, 11.03], [-0.45, 5.36, 10.89], [-2.93, 5.54, 11.04], [-4.01, 7.71, 11.08], [4.67, 6.62, 0.66], [5.91, 4.45, 0.67], [3.35, 4.45, 0.67], [2.13, 6.67, 0.66], [5.93, 5.96, 2.74], [4.66, 8.15, 2.74], [2.13, 8.15, 2.73], [3.4, 5.96, 2.73], [2.16, 5.27, 4.8], [0.89, 7.46, 4.8], [3.42, 7.47, 4.81], [4.68, 5.28, 4.81], [3.44, 4.6, 6.89], [2.18, 6.77, 6.86], [4.7, 6.79, 6.88], [5.97, 4.59, 6.89], [2.2, 8.22, 8.91], [3.49, 6.1, 8.97], [5.96, 6.1, 8.96], [4.74, 8.32, 8.94], [3.58, 7.62, 11.02], [2.27, 5.52, 11.04], [0.92, 7.52, 11.07], [1.05, 3.24, 11.18]], "top_of_the_easiest_route_A": [[-1.7, 2.94, 19.38], [0.83, 1.48, 19.42], [3.36, 0.02, 19.42], [2.54, 1.51, 20.56], [-2.52, 4.37, 20.56], [-0.04, 2.94, 20.56], [-4.22, 7.32, 19.38], [-1.7, 5.86, 19.42], [0.83, 4.4, 19.42], [0.01, 5.89, 20.56], [-5.05, 8.75, 20.56], [-2.57, 7.32, 20.56], [0.83, 7.32, 19.38], [3.36, 5.86, 19.42], [5.89, 4.4, 19.42], [5.06, 5.89, 20.56], [0.01, 8.75, 20.56], [2.49, 7.32, 20.56], [0.97, 2.94, 22.84], [2.03, 0.63, 22.84], [4.56, 0.86, 22.84], [-1.7, 2.94, 22.77], [-1.56, 7.32, 22.84], [-0.5, 5.01, 22.84], [2.03, 5.24, 22.84], [-4.22, 7.32, 22.77], [3.5, 7.32, 22.84], [4.56, 5.01, 22.84], [7.08, 5.24, 22.84], [0.83, 7.32, 22.77], [2.47, 1.5, 13.24], [-2.55, 4.38, 13.27], [-0.01, 2.94, 13.21], [-0.86, 1.49, 14.42], [1.65, 0.04, 14.41], [1.66, 2.96, 14.42], [3.36, 0.03, 15.64], [-1.71, 2.96, 15.65], [0.82, 1.48, 15.63], [-0.02, 0.03, 16.91], [-0.02, 2.95, 16.91], [2.51, 1.49, 16.91], [1.67, 2.94, 18.18], [-0.85, 1.48, 18.18], [1.67, 0.03, 18.18], [-0.03, 5.91, 13.26], [-5.04, 8.78, 13.26], [-2.58, 7.32, 13.25], [-3.4, 5.86, 14.41], [-0.87, 4.43, 14.41], [-0.88, 7.34, 14.41], [0.82, 4.42, 15.63], [-4.23, 7.33, 15.64], [-1.72, 5.87, 15.64], [-2.55, 4.4, 16.91], [-2.54, 7.33, 16.91], [-0.02, 5.87, 16.91], [-0.86, 7.32, 18.18], [-3.38, 5.86, 18.18], [-0.85, 4.41, 18.18], [5.05, 5.9, 13.27], [-0.02, 8.83, 13.12], [2.5, 7.33, 13.28], [1.66, 5.87, 14.4], [4.2, 4.41, 14.42], [4.18, 7.33, 14.44], [5.88, 4.4, 15.63], [0.81, 7.33, 15.63], [3.35, 5.87, 15.64], [2.51, 4.4, 16.91], [2.5, 7.33, 16.91], [5.04, 5.86, 16.91], [4.2, 7.32, 18.18], [1.67, 5.86, 18.18], [4.2, 4.4, 18.18], [2.16, 2.15, 0.66], [3.4, -0.02, 0.66], [0.85, -0.03, 0.66], [-0.38, 2.2, 0.67], [3.45, 1.41, 2.72], [2.17, 3.58, 2.73], [-0.36, 3.6, 2.74], [0.91, 1.4, 2.73], [-0.32, 0.64, 4.81], [-1.58, 2.83, 4.83], [0.94, 2.82, 4.8], [2.22, 0.64, 4.78], [1.0, -0.14, 6.83], [-0.28, 2.05, 6.91], [2.26, 2.07, 6.83], [3.53, -0.13, 6.86], [-0.24, 3.43, 8.97], [1.1, 1.26, 8.88], [3.56, 1.34, 8.9], [2.24, 3.5, 8.92], [2.64, 0.32, 10.99], [-1.27, -1.46, 11.01], [-1.64, 2.92, 11.11], [-0.37, 6.53, 0.66], [0.87, 4.36, 0.66], [-1.68, 4.35, 0.66], [-2.91, 6.58, 0.66], [0.92, 5.78, 2.72], [-0.36, 7.97, 2.73], [-2.88, 7.98, 2.74], [-1.61, 5.79, 2.72], [-2.84, 5.02, 4.79], [-4.11, 7.21, 4.78], [-1.58, 7.22, 4.8], [-0.32, 5.02, 4.79], [-1.54, 4.26, 6.88], [-2.8, 6.45, 6.85], [-0.27, 6.46, 6.83], [0.97, 4.25, 6.86], [-2.78, 7.84, 8.97], [-1.46, 5.72, 8.9], [0.99, 5.7, 8.89], [-0.21, 7.92, 8.9], [-0.2, 4.84, 10.99], [-2.65, 5.35, 10.99], [-4.37, 7.14, 11.06], [4.69, 6.53, 0.66], [5.93, 4.36, 0.67], [3.37, 4.35, 0.66], [2.15, 6.58, 0.66], [5.97, 5.79, 2.74], [4.7, 7.97, 2.74], [2.18, 7.98, 2.72], [3.44, 5.78, 2.72], [2.21, 5.01, 4.79], [0.95, 7.21, 4.77], [3.48, 7.2, 4.8], [4.74, 5.03, 4.82], [3.51, 4.24, 6.87], [2.26, 6.43, 6.84], [4.79, 6.45, 6.92], [6.03, 4.28, 6.92], [2.31, 7.82, 8.9], [3.58, 5.65, 8.91], [6.11, 5.68, 9.13], [4.81, 7.93, 8.99], [3.65, 6.94, 11.04], [4.74, 4.74, 11.07], [2.19, 5.03, 10.91], [1.07, 7.2, 11.04], [0.51, 1.63, 11.29]]}, "notes_on_the_results": {"doubts": ["For Ru as an interstitial, or on a site beside an interstitial Cu atom, at the interface: in this narrow cell its displaced atoms can form a row that closes on its own image, which is no lone defect. Such forms were set aside, with the hops whose proposed paths pass them, though one such form lies 1.84 eV lower in r²SCAN, at the relaxations' settings. "]}, "run_times": ["search for forms and paths on the learned potential PET-MAD, 25 runs (107 to 148 atoms): 2 to 2,925 s each on 8 vCPUs (AMD EPYC, Intel Xeon).", "search for forms and paths on the learned potential PET-MAD, 3 runs (146 to 148 atoms): 1,212 to 2,346 s each on 16 vCPUs (AMD EPYC).", "force constants on the learned potential PET-MAD, from which DFT's optimiser starts, 40 runs (146 to 148 atoms): 40 to 206 s each on 8 vCPUs (AMD EPYC, Intel Xeon).", "r²SCAN relaxations of forms, paths and saddles in the DFT code, 42 runs (146 to 148 atoms): 1 to 132 s each on one H100.", "r²SCAN single point, with a search for lower electronic states, in the DFT code, 18 runs (107 to 148 atoms): 32 to 56 s each on one H100.", "PBEsol stresses of the perfect crystal, for its lattice, in the DFT code (1 atoms): 4 s on 16 vCPUs (AMD EPYC).", "PBEsol single point, with a search for lower electronic states, in the DFT code, 10 runs (107 to 148 atoms): 23 to 56 s each on one H100.", "RPBE stresses of the perfect crystal, for its lattice, in the DFT code (1 atoms): 5 s on 16 vCPUs (AMD EPYC).", "RPBE single point, with a search for lower electronic states, in the DFT code, 10 runs (107 to 148 atoms): 26 to 60 s each on one H100.", "r²SCAN relaxations of forms, paths and saddles in the DFT code, 9 runs (107 to 148 atoms): 246 to 5,211 s each on 16 vCPUs (AMD EPYC, AMD EPYC 9755, Intel Xeon 6975P-C, Intel Xeon Platinum 8488C).", "r²SCAN relaxations of forms, paths and saddles in the DFT code, in which at least one calculation stopped for want of memory: 3,455 s on 16 vCPUs (AMD EPYC 9755).", "r²SCAN single point, with a search for lower electronic states, in the DFT code (147 atoms): 46 s on one H200.", "PBEsol single point, with a search for lower electronic states, in the DFT code (147 atoms): 26 s on one H200.", "RPBE single point, with a search for lower electronic states, in the DFT code (147 atoms): 28 s on one H200."]}